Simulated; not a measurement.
{"material": "amorphous Si₈₅Ta₁₅ oxynitride with 26% N", "family": "silicate, aluminate and oxynitride glasses", "design": {"Al": 0, "Mg": 0, "Sr": 0, "La": 0, "Y": 0, "Sc": 0, "Ta": 15, "Ti": 0, "nitrogen": 26}, "nominal_atomic_percent": {"Si": 29.97, "Ta": 5.29, "O": 47.91, "N": 16.83}, "method": "One small cell of this glass, which a learned potential quenched from the melt. r²SCAN in the DFT code relaxed the atoms without spin, in a cell whose volume the potential had set, and HSE06 was run on the result. A gap lies between a cell's highest filled and lowest empty levels at Γ, so tail and defect states count. The formation energy is from the elements' crystals and O₂ and N₂ molecules, with no correction. The quench is many orders of magnitude faster than any real melt's, and the glass has no hydrogen or pores, so a deposited film may be denser or lighter. This composition may crystallise, unmix or lose nitrogen when it is really melted.", "check_against_measurements": "None of these values has been checked against measurements.", "atoms_in_the_cell": {"N": 13, "O": 39, "Si": 23, "Ta": 5}, "shows_crystalline_order": false, "formation_energy_ev_per_atom": -2.341, "r2scan_gap_ev": 2.24, "hse06_gap_ev": 3.268, "relaxation": {"converged": true, "steps": 9, "energy_change_ev": -0.244, "largest_force_left_ev_per_angstrom": 0.022}, "structure_from_the_learned_potential": {"cubic_cell_side_angstrom": 10.38, "positions_angstrom": {"N": [[6.605, 5.261, 9.329], [4.021, 6.779, 4.596], [8.746, 4.801, 3.913], [1.289, 5.44, 3.888], [6.816, 6.017, 1.762], [0.324, 8.833, 5.702], [5.026, 8.207, 2.921], [8.85, 8.041, 9.92], [10.184, 3.188, 5.13], [4.269, 0.689, 10.054], [8.127, 9.208, 7.226], [2.471, 7.186, 1.974], [9.301, 7.049, 2.364]], "O": [[6.513, 2.534, 8.582], [0.443, 6.256, 0.13], [9.742, 0.116, 9.259], [0.138, 3.192, 9.859], [1.673, 0.889, 5.595], [2.617, 2.658, 9.384], [1.527, 0.779, 0.531], [0.071, 7.469, 8.016], [7.021, 6.842, 4.187], [2.585, 9.067, 4.074], [5.65, 3.693, 1.03], [0.256, 4.269, 1.794], [3.295, 2.473, 1.468], [5.884, 8.563, 5.608], [8.24, 3.976, 0.706], [7.164, 8.635, 1.561], [7.203, 10.189, 9.628], [1.006, 8.75, 10.196], [0.92, 2.458, 7.515], [9.545, 1.839, 1.537], [3.063, 4.047, 5.978], [8.105, 2.008, 3.7], [10.191, 6.078, 5.881], [9.108, 4.2, 7.925], [8.504, 9.777, 4.388], [6.59, 5.628, 6.846], [4.277, 5.786, 7.946], [5.571, 10.294, 7.413], [9.575, 0.875, 6.244], [7.404, 3.214, 5.876], [0.546, 0.245, 3.532], [9.572, 9.695, 1.426], [2.673, 6.989, 9.474], [3.401, 5.052, 0.727], [2.182, 6.913, 6.789], [5.989, 7.827, 8.18], [4.102, 4.206, 3.151], [4.845, 7.321, 0.454], [1.721, 4.849, 8.341]], "Si": [[4.125, 3.841, 1.563], [2.934, 1.572, 0.151], [8.486, 9.452, 8.939], [0.617, 7.324, 6.52], [10.304, 4.887, 4.781], [1.374, 9.887, 4.769], [8.475, 3.263, 4.679], [0.087, 7.523, 9.601], [6.405, 8.933, 7.065], [1.307, 3.358, 8.768], [3.38, 7.851, 3.312], [5.823, 6.21, 8.176], [5.582, 7.539, 4.425], [6.819, 4.759, 0.545], [0.341, 10.169, 0.151], [5.939, 7.546, 1.643], [8.684, 8.229, 1.228], [0.465, 1.911, 6.112], [7.963, 6.088, 3.092], [9.17, 9.711, 5.919], [3.34, 6.687, 0.545], [9.71, 3.32, 0.842], [2.718, 6.075, 8.107]], "Ta": [[7.399, 4.046, 7.67], [9.205, 0.612, 3.006], [5.767, 0.863, 9.017], [3.119, 5.039, 4.543], [0.666, 6.099, 2.05]]}}, "structure_relaxed_by_dft": {"cubic_cell_side_angstrom": 10.38, "positions_angstrom": {"N": [[6.583, 5.259, 9.331], [4.022, 6.782, 4.603], [8.742, 4.834, 3.949], [1.264, 5.463, 3.914], [6.791, 6.004, 1.779], [0.327, 8.892, 5.73], [5.011, 8.235, 2.922], [8.858, 8.002, 9.919], [10.181, 3.262, 5.216], [4.291, 0.666, 10.066], [8.118, 9.231, 7.224], [2.469, 7.112, 1.987], [9.281, 7.034, 2.35]], "O": [[6.514, 2.516, 8.624], [0.433, 6.208, 0.157], [9.764, 0.067, 9.227], [0.161, 3.219, 9.859], [1.689, 0.937, 5.559], [2.659, 2.663, 9.367], [1.54, 0.767, 0.475], [0.097, 7.521, 8.05], [7.03, 6.892, 4.189], [2.525, 9.053, 4.047], [5.677, 3.645, 1.021], [0.23, 4.219, 1.824], [3.291, 2.455, 1.464], [5.873, 8.613, 5.593], [8.238, 3.976, 0.684], [7.152, 8.625, 1.56], [7.22, 10.13, 9.663], [1.009, 8.712, 10.264], [0.937, 2.406, 7.539], [9.541, 1.809, 1.478], [3.094, 4.076, 5.919], [8.213, 2.042, 3.697], [10.158, 6.149, 5.915], [9.052, 4.201, 7.933], [8.507, 9.79, 4.388], [6.626, 5.654, 6.846], [4.29, 5.793, 7.906], [5.552, 10.308, 7.421], [9.564, 0.918, 6.205], [7.386, 3.226, 5.866], [0.496, 0.278, 3.539], [9.557, 9.677, 1.416], [2.675, 6.953, 9.474], [3.462, 5.02, 0.702], [2.184, 6.947, 6.792], [5.987, 7.837, 8.171], [4.136, 4.17, 3.135], [4.832, 7.327, 0.46], [1.722, 4.845, 8.301]], "Si": [[4.162, 3.807, 1.559], [2.966, 1.566, 0.137], [8.492, 9.42, 8.938], [0.628, 7.374, 6.543], [10.285, 4.945, 4.829], [1.374, 9.923, 4.775], [8.489, 3.282, 4.714], [0.108, 7.496, 9.632], [6.377, 8.951, 7.064], [1.333, 3.349, 8.76], [3.365, 7.831, 3.305], [5.841, 6.21, 8.164], [5.57, 7.556, 4.431], [6.8, 4.754, 0.531], [0.351, 10.156, 0.127], [5.912, 7.54, 1.653], [8.667, 8.209, 1.212], [0.469, 1.942, 6.113], [7.938, 6.088, 3.105], [9.158, 9.745, 5.925], [3.348, 6.643, 0.544], [9.693, 3.304, 0.823], [2.738, 6.077, 8.083]], "Ta": [[7.352, 4.029, 7.667], [9.168, 0.595, 2.98], [5.795, 0.848, 9.041], [3.125, 5.044, 4.477], [0.628, 6.038, 2.077]]}}, "run_times": ["a learned potential's quench at 7 K/ps in LAMMPS, 4 melts to a run, 4 runs (397 to 400 atoms): 4,427 to 5,176 s each on 4 vCPUs (AMD EPYC).", "a learned potential's quench of 6 small cells in LAMMPS (82 atoms): 240 s on 4 vCPUs (AMD EPYC).", "r²SCAN relaxation, 6 runs (80 to 82 atoms): 19 to 70 s each on 16 vCPUs (AMD EPYC, Intel Xeon).", "r²SCAN single point, 6 runs (80 to 82 atoms): 9 to 12 s each on 16 vCPUs (AMD EPYC, Intel Xeon).", "HSE06 single point, 6 runs (80 to 82 atoms): 15 to 37 s each on 16 vCPUs (AMD EPYC, Intel Xeon)."]}